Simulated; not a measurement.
{"property": "segregation of a dopant, solute or vacancy to a planar fault", "host": "TiN", "host_structure": "rock-salt", "fault": "top of the slip by 1/2[1 -1 0] on (1 1 0)", "guest": "Nb on a site of Ti", "series": ["Guests on sites of Ti at the top of the slip by 1/2[1 -1 0] on (1 1 0) in rock-salt TiN"], "definition": "A segregation energy is that of the cell with the guest at a site, less that with it at the reference, 11.4 Å from the fault's middle. A negative one means that the fault binds the guest. The crystal has slipped by 0.50 of the vector, where its energy is highest, so a negative one lowers the barrier to slip.", "method": "r²SCAN, with plane waves and PAW, in a fixed periodic cell of 120 sites, in which the faults lie 23 Å apart and the guest 7.3 Å from its images. The learned potential PET-MAD, which knows no charge, relaxed 15 starts, with the guest or its neighbours pushed off each site. r²SCAN relaxed every atom, from each ideal site, keeping each start's symmetry, with each atomic plane's centre held sideways. The plane waves faded out smoothly about a cutoff of 510 eV, with Gaussian smearing of 0.2 eV, and energies are taken to zero width. It was relaxed on 4×4×1 k-points, and its energy is on 10×10×2. The DFT code's search for lower electronic states ran on each final structure, on the coarser mesh, and included magnetic ones. PBEsol and RPBE repeated the main sites as single points on r²SCAN's structures, at 480 and 480 eV. The structures were scaled by 0.993 for PBEsol and 1.010 for RPBE, which brings the pure host to that functional's own volume. There is no spin–orbit coupling, and no vibration or temperature. Neighbours are listed out to 2.58 Å, or to 1.22 times the nearest one's distance if that is more.", "known_errors": "These segregation energies haven't been checked against measurements. Wider or longer cells, or denser k-meshes, moved the energies of ten substitutional solutes in nonmagnetic elemental metals by 0.005 eV (5%) on average, and at most by 0.02. Larger cells weren't tried in compounds. A search with three times the starts and no symmetry changed one of 13 cases drawn at random, none of them an interstitial, by over 0.01 eV. That was Ni in TiN, by 0.06, which can leave its site in several directions. A metal's expansion is an estimate, corrected by the finer mesh's stress and a guessed stiffness, and can differ by 0.05 Å from its relaxed structure's.", "segregation_energy_on_the_site_nearest_the_fault's_middle_eV": {"r2SCAN": -0.142, "PBEsol": -0.13, "RPBE": -0.109}, "agreement": "The methods agree on the sign. They span 0.033, or 26% of their mean size.", "sites": [{"height_ang": 1.0, "segregation_energy_eV": {"r2SCAN": -0.142, "PBEsol": -0.13, "RPBE": -0.109}, "r2SCAN": {"without_the_guest": {"neighbours_ang": "1 N at 1.997, 2 N at 2.047, 2 N at 2.116", "bader_charge_e": 1.76}, "neighbours_ang": "1 N at 2.035, 2 N at 2.118, 2 N at 2.160", "move_off_the_site_ang": 0.02, "bader_charge_e": 1.74, "segregation_on_the_coarser_mesh_eV": -0.142}}, {"height_ang": 2.41, "segregation_energy_eV": {"r2SCAN": -0.01, "PBEsol": -0.023, "RPBE": -0.018}, "r2SCAN": {"without_the_guest": {"neighbours_ang": "2 N at 2.065, 2 N at 2.116, 2 N at 2.128", "bader_charge_e": 1.86}, "neighbours_ang": "2 N at 2.127, 2 N at 2.160, 2 N at 2.166", "move_off_the_site_ang": 0.02, "bader_charge_e": 1.93, "segregation_on_the_coarser_mesh_eV": -0.019}}, {"height_ang": 3.91, "segregation_energy_eV": {"r2SCAN": -0.049}, "r2SCAN": {"without_the_guest": {"neighbours_ang": "2 N at 2.116, 4 N at 2.124", "bader_charge_e": 1.81}, "neighbours_ang": "2 N at 2.161, 2 N at 2.169, 2 N at 2.174", "move_off_the_site_ang": 0.01, "bader_charge_e": 1.86, "segregation_on_the_coarser_mesh_eV": -0.052}}, {"height_ang": 9.9, "segregation_energy_eV": {"r2SCAN": 0.0}, "r2SCAN": {"without_the_guest": {"neighbours_ang": "6 N at 2.116", "bader_charge_e": 1.83}, "neighbours_ang": "6 N at 2.163", "move_off_the_site_ang": 0.0, "bader_charge_e": 1.9, "segregation_on_the_coarser_mesh_eV": -0.006}}, {"height_ang": 11.39, "role": "the reference", "stands_at_eV": 0.0, "r2SCAN": {"without_the_guest": {"neighbours_ang": "6 N at 2.116", "bader_charge_e": 1.83}, "neighbours_ang": "6 N at 2.162", "move_off_the_site_ang": 0.0, "bader_charge_e": 1.9}}], "relaxation_volume_at_the_reference_from_the_cell's_pressure_r2SCAN_ang3": 2.8, "clean_fault_r2SCAN": {"energy_mJ_per_m2": 1446, "expansion_along_the_normal_ang": 0.37, "volume_for_each_site_ang3": 9.63}, "perfect_crystal_r2SCAN": {"space_group": "Fm-3m (225)", "unstrained_cell_to_which_the_indices_refer": {"a_ang": 4.232, "b_ang": 4.232, "c_ang": 4.232, "alpha": 90.0, "beta": 90.0, "gamma": 90.0}, "bulk_modulus_at_fixed_shape_and_sites_GPa": 296}, "structures_r2SCAN": {"about": "The atoms are those nearest the guest, in Å from it, with z along the fault's normal.", "cell_ang": [[5.985, -4.232, 0.0], [5.985, 4.232, 0.0], [0.0, -2.116, 22.804]], "at_a_height_of_1.0_ang": ["Nb 0.000 0.000 0.000", "N 0.000 0.000 -2.035", "N -1.510 0.000 1.484", "N 1.510 0.000 1.484", "N 0.000 2.160 0.000", "N 0.000 -2.160 -0.001", "Ti 0.000 -2.130 -2.008", "Ti 0.000 2.130 -2.008", "Ti 0.000 -0.001 2.955", "Ti -1.499 2.116 1.443", "Ti 1.499 2.116 1.443", "Ti -1.499 -2.117 1.442", "Ti 1.499 -2.117 1.442", "Ti 2.973 -0.001 0.021", "Ti -2.973 -0.001 0.021", "N 2.997 -0.001 -1.980", "N -2.997 -0.001 -1.980", "N 0.000 2.117 2.951", "N 0.000 -2.117 2.951", "N -2.993 -2.116 0.010", "N 2.993 -2.116 0.010", "Ti -1.504 0.000 -3.416", "Ti 1.504 0.000 -3.416"], "at_the_reference": ["Nb 0.000 0.000 0.000", "N 1.528 0.000 -1.530", "N 0.000 -2.162 0.000", "N -1.528 0.000 1.530", "N 1.528 0.000 1.530", "N 0.000 2.162 0.000", "N -1.528 0.000 -1.530", "Ti 1.501 -2.120 1.503", "Ti 1.501 -2.120 -1.503", "Ti -1.501 2.120 1.503", "Ti -1.501 2.120 -1.503", "Ti 1.501 2.120 1.503", "Ti 1.501 2.120 -1.503", "Ti -1.501 -2.120 1.503", "Ti -1.501 -2.120 -1.503", "Ti 3.003 0.000 0.000", "Ti -3.003 0.000 0.000", "Ti 0.000 0.000 -3.014", "Ti 0.000 0.000 3.014", "N -2.993 2.116 0.000", "N 2.993 2.116 0.000", "N 0.000 -2.114 2.998", "N 0.000 -2.114 -2.998", "N 0.000 2.114 2.998", "N 0.000 2.114 -2.998"]}, "run_times": ["r²SCAN relaxation of the perfect crystal, in the DFT code (2 atoms): 21 s on 8 vCPUs (AMD EPYC).", "r²SCAN single points of the perfect crystal, in the DFT code (30 atoms): 442 s on 8 vCPUs (AMD EPYC).", "r²SCAN relaxations and single points along a slip, in the DFT code, 6 runs (30 atoms): 153 to 212 s each on 16 vCPUs (AMD EPYC).", "a search of a guest's sites and forms on the learned potential PET-MAD (120 atoms): 37 s on 16 vCPUs (Intel Xeon).", "r²SCAN runs of the wide cell without a guest, in the DFT code, 2 runs (120 atoms): 195 to 891 s each on 16 vCPUs (AMD EPYC, Intel Xeon).", "r²SCAN relaxation and single point of a guest at one site, in the DFT code, 5 runs (120 atoms): 1,014 to 1,898 s each on 16 vCPUs (AMD EPYC, Intel Xeon).", "PBEsol search for the perfect crystal's volume, in the DFT code (2 atoms): 8 s on 8 vCPUs (AMD EPYC).", "PBEsol single points on r²SCAN's structures, in the DFT code, 3 runs (120 atoms): 370 to 636 s each on 16 vCPUs (AMD EPYC 9755, Intel Xeon 6975P-C).", "RPBE search for the perfect crystal's volume, in the DFT code (2 atoms): 6 s on 8 vCPUs (AMD EPYC).", "RPBE single points on r²SCAN's structures, in the DFT code, 3 runs (120 atoms): 332 to 747 s each on 16 vCPUs (AMD EPYC 9755)."]}